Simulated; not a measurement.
{"material": "I4/mmm CaO₂(001) on Pca2₁ ZrO₂(100)", "family": "junctions of semiconductors and insulators", "design": {"substrate": "ZrO2 Pca2_1", "film": "CaO2", "fit": 1}, "method": "One abrupt interface between two stoichiometric slabs in vacuum, at 0 K, with the film strained to the substrate. Indices are on the axes of each space group's standard setting. Each crystal was relaxed beforehand in r²SCAN+rVV10 in VASP. The learned potential PET-MAD ranked its faces and endings, and with D3 chose the arrangement, and but for magnetic metals and some other magnets set the film's thinning and inner displacements and each slab's far face, which DFT holds as they are. r²SCAN+rVV10 in our DFT code (PAW, 480 eV, dipole correction) relaxed up to 6 Å on each side of the interface, and the same atoms of each slab alone, for up to three pairs of endings. The values are those of the pair with the highest work of separation less the cost of its two cuts, which is the potential's less what the bare slabs gain in DFT. Band edges are those of the unstrained bulk crystals in HSE06, plus any spin–orbit shift, lined up by the atoms' potentials in each slab's middle, and followed to the interface along any field there. The spin–orbit shifts of ZrO₂ are from r²SCAN in VASP.", "check_against_measurements": {"summary": "The valence offsets were compared with published measurements on 103 pairs, whatever face was measured, and the conduction offsets on 40, many of them derived from measured gaps. They were 0.91 and 0.93 eV off (root mean square). Half of the valence offsets were within 0.38 eV, but 19 missed by over 1 eV, and the worst by 3.9 eV. Sorted afterwards, those with a face that is said to be made neutral by a partly filled plane, or with a warning of a field, did no better than predicting no change, and those with a gap of over 6 eV were about 1.2 eV off. The work and the dipole are unchecked. About a fifth of the library was added after this comparison: most of its magnets, ordered alloys and semimetals, every crystal of over 24 atoms, and those with Pr, Nd or a noble gas.", "properties": {"valence offset": {"bar": "missed, with a mean error in a change of 0.92 eV, against a bar of 0.35 and 1.76 for predicting no change", "least_change_taken_as_resolved": "0.95 eV"}, "conduction offset": {"bar": "missed, with a mean error in a change of 0.70 eV, against a bar of 0.35 and 1.42 for predicting no change", "least_change_taken_as_resolved": "0.95 eV"}}}, "known_limit": "Our DFT code often warns that a k-mesh, which is shifted off Γ, lacks the crystal's symmetry. For 107 bulk crystals with that warning, the HSE06 gaps were within 0.1 eV of VASP's. Its effect on the slabs is untested.", "warnings": ["Nothing tests how far the two crystals would react in time, or whether this interface could be grown. Other faces, endings or oxygen contents can give very different values."], "caution": "Some of these results are doubtful; see the notes after them.", "substrate": {"formula": "ZrO2", "space_group": "Pca2_1", "lattice_lengths_A": [5.272, 5.064, 5.085], "face": "(100)", "cells_in_the_ending": 1, "outer_planes_before_relaxing": "O, O at 0.5 Å, Zr at 1.1 Å, Zr at 1.4 Å (the cut goes through a plane of O₂, and leaves it partly filled, with O)", "on_the_relaxed_bare_face": "each element's outermost atom lies at a depth of 0.0 Å for O and 0.9 Å for Zr", "hse06_gap_eV": 5.5, "r2scan_rvv10_gap_without_spin_orbit_coupling_eV": 4.39, "spin_orbit_coupling_included": true, "bare_ionisation_energy_eV": 8.52, "bare_electron_affinity_eV": 3.02}, "film": {"formula": "CaO2", "space_group": "I4/mmm", "lattice_lengths_A": [3.273, 3.273, 6.634], "face": "(001)", "cells_in_the_ending": 1, "outer_planes_before_relaxing": "O, Ca at 0.8 Å, O at 1.5 Å", "on_the_relaxed_bare_face": "each element's outermost atom lies at a depth of 0.0 Å for O and 0.8 Å for Ca", "note": "The lattice lengths are the unstrained crystal's, and the bare levels the strained film's.", "hse06_gap_eV": 5.02, "r2scan_rvv10_gap_without_spin_orbit_coupling_eV": 3.51, "spin_orbit_coupling_included": false, "bare_ionisation_energy_eV": 6.39, "bare_electron_affinity_eV": 1.38}, "fit": "5 cells of CaO₂(001) on 2 of ZrO₂(100), with [120] along [011], in 51.5 Å² and 174 atoms; the film is strained by −1.7% and −2.1% in the plane and +2.1% along its normal", "values": {"valence_offset_eV": 0.77, "conduction_offset_eV": 0.29, "work_of_separation_J_per_m2": 0.85, "shortest_distance_across_A": 2.16, "interface_dipole_eV": -1.35, "alignment": "staggered (type II), with the lower conduction edge in ZrO₂ and the higher valence edge in CaO₂"}, "standard_errors": {}, "definitions": {"valence_offset_eV": "The film's valence edge less the substrate's.", "conduction_offset_eV": "The film's conduction edge less the substrate's.", "work_of_separation_J_per_m2": "The energy to part the interface into two relaxed slabs, with the film still strained.", "shortest_distance_across_A": "The shortest distance between an atom of the substrate and one of the film.", "interface_dipole_eV": "How far joining raises the film's levels against the substrate's, from where a common vacuum level puts them."}, "search": ["the learned potential PET-MAD, with D3's dispersion, relaxed 32 placings, and has a work of separation of 0.79 J/m² for this one", "ZrO₂ ends, before relaxing and in one cell of its face, in O, O at 0.5 Å, Zr at 1.1 Å, Zr at 1.4 Å (the cut goes through a plane of O₂, and leaves it partly filled, with O)", "CaO₂ ends, before relaxing and in one cell of its face, in O, Ca at 0.8 Å, O at 1.5 Å"], "other_endings": [], "bonding": "shortest distance across 2.16 Å (O–Zr, the film's atom first); contacts within 1.17 times their covalent radii and 0.7 Å of both atoms' shortest: O–Zr 3.9 per nm² at 2.16–2.53 Å, Ca–O 7.8 per nm² at 2.45–2.65 Å", "structure": {"cell_A": [[5.064, 5.085, 0.0], [-5.064, 5.085, 0.0], [0.0, 0.0, 51.2]], "symbols": "O O Zr Zr O O O O Zr Zr O O O O Zr Zr O O O O Zr Zr O O O O Zr Zr O O O O Zr Zr O O O O Zr Zr O O O O Zr Zr O O O O Zr Zr O O O O Zr Zr O O O O Zr Zr O O O O Zr Zr O O O O Zr Zr O O O O Zr Zr O O O Ca O O Ca O O Ca O O Ca O O Ca O O Ca O O Ca O O Ca O O Ca O O Ca O O Ca O O Ca O O Ca O O Ca O O Ca O O Ca O O Ca O O Ca O O Ca O O Ca O O Ca O O Ca O O Ca O O Ca O O Ca O O Ca O O Ca O O Ca O O Ca O O Ca O", "substrate_atoms": 84, "positions_from_the_learned_potential_A": [[0.03, 8.92, 6.52], [-2.56, 6.23, 6.7], [1.22, 2.55, 7.47], [-1.23, 5.04, 7.63], [2.74, 3.48, 8.33], [0.1, 1.27, 8.58], [0.11, 3.8, 9.12], [-2.3, 5.95, 9.45], [-1.21, 7.63, 10.07], [-3.87, 5.06, 10.36], [2.21, 3.31, 10.95], [-0.18, 6.35, 11.37], [-0.18, 8.89, 11.69], [-2.89, 5.79, 12.16], [1.18, 2.55, 12.7], [-1.18, 5.09, 13.02], [2.89, 3.25, 13.56], [0.19, 1.27, 14.09], [0.19, 3.81, 14.27], [-2.17, 5.79, 14.8], [-1.18, 7.64, 15.33], [-3.88, 5.09, 15.66], [2.17, 3.25, 16.2], [-0.19, 6.36, 16.72], [-0.19, 8.9, 16.91], [-2.89, 5.79, 17.43], [1.18, 2.55, 17.97], [-1.18, 5.09, 18.3], [2.89, 3.25, 18.83], [0.17, 1.27, 19.33], [0.23, 3.8, 19.56], [-2.21, 5.78, 20.13], [-1.12, 7.62, 20.56], [-3.91, 5.07, 20.99], [2.37, 3.35, 21.61], [-0.16, 6.29, 21.9], [-0.2, 8.81, 22.18], [-3.0, 5.53, 22.96], [-0.1, 2.03, 23.74], [-1.2, 5.21, 23.49], [1.45, 3.19, 24.33], [4.3, 5.31, 24.45], [0.03, 3.84, 6.52], [2.51, 6.23, 6.7], [1.22, 7.64, 7.47], [3.83, 5.04, 7.63], [-2.32, 3.48, 8.33], [0.1, 6.35, 8.58], [0.11, 8.89, 9.12], [2.77, 5.95, 9.45], [-1.21, 2.54, 10.07], [1.19, 5.06, 10.36], [-2.86, 3.31, 10.95], [-0.18, 1.26, 11.37], [-0.18, 3.8, 11.69], [2.17, 5.79, 12.16], [1.18, 7.64, 12.7], [3.88, 5.09, 13.02], [-2.17, 3.25, 13.56], [0.19, 6.36, 14.09], [0.19, 8.9, 14.27], [2.89, 5.79, 14.8], [-1.18, 2.55, 15.33], [1.18, 5.09, 15.66], [-2.89, 3.25, 16.2], [-0.19, 1.27, 16.72], [-0.19, 3.81, 16.91], [2.17, 5.79, 17.43], [1.18, 7.64, 17.97], [3.88, 5.09, 18.3], [-2.17, 3.25, 18.83], [0.17, 6.35, 19.32], [0.22, 8.92, 19.54], [2.85, 5.79, 20.09], [-1.18, 2.55, 20.57], [1.21, 5.0, 20.97], [-2.94, 3.15, 21.44], [-0.17, 1.28, 21.88], [-0.34, 3.79, 22.2], [2.02, 5.65, 22.91], [1.28, 7.53, 23.18], [3.19, 3.94, 23.52], [-1.92, 3.0, 24.08], [-0.51, 7.2, 24.24], [4.04, 5.16, 44.68], [3.03, 3.12, 43.86], [4.04, 5.16, 43.16], [3.03, 3.13, 41.26], [4.05, 5.17, 40.49], [3.03, 3.13, 39.75], [4.04, 5.16, 37.88], [3.03, 3.13, 37.12], [4.04, 5.16, 36.37], [3.03, 3.13, 34.49], [4.04, 5.17, 33.73], [3.03, 3.13, 32.98], [4.04, 5.16, 31.1], [3.03, 3.15, 30.28], [4.05, 5.2, 29.59], [-1.79, 8.14, 27.83], [4.03, 5.09, 26.89], [2.97, 3.05, 26.36], [1.0, 4.14, 44.68], [-0.01, 2.11, 43.86], [1.0, 4.14, 43.16], [-0.01, 2.12, 41.26], [1.01, 4.15, 40.49], [-0.01, 2.11, 39.75], [1.0, 4.15, 37.88], [-0.01, 2.11, 37.12], [1.0, 4.15, 36.37], [-0.01, 2.11, 34.49], [1.0, 4.15, 33.73], [-0.01, 2.11, 32.98], [1.0, 4.15, 31.1], [-0.02, 2.13, 30.34], [0.97, 4.16, 29.6], [0.01, 2.41, 27.74], [1.01, 4.13, 26.59], [-0.03, 1.93, 26.31], [-0.01, 7.19, 44.68], [-1.02, 5.16, 43.86], [-0.01, 7.19, 43.16], [-1.02, 5.17, 41.26], [-0.01, 7.2, 40.49], [-1.02, 5.16, 39.75], [-0.01, 7.2, 37.88], [-1.02, 5.17, 37.12], [-0.01, 7.2, 36.37], [-1.02, 5.16, 34.49], [-0.01, 7.2, 33.73], [-1.02, 5.16, 32.98], [-0.01, 7.2, 31.1], [-1.01, 5.16, 30.53], [-0.03, 7.15, 29.6], [-1.02, 5.27, 27.0], [0.03, 7.27, 26.68], [-0.98, 4.76, 25.61], [-3.05, 6.17, 44.68], [-4.06, 4.14, 43.86], [-3.05, 6.17, 43.16], [-4.06, 4.15, 41.26], [-3.04, 6.18, 40.49], [-4.06, 4.15, 39.75], [-3.05, 6.18, 37.88], [-4.06, 4.15, 37.12], [-3.05, 6.18, 36.37], [-4.06, 4.15, 34.49], [-3.05, 6.18, 33.73], [-4.06, 4.15, 32.98], [-3.05, 6.18, 31.1], [-4.08, 4.12, 30.34], [-3.03, 6.14, 29.61], [-3.98, 4.09, 27.69], [-3.11, 6.23, 27.28], [-3.98, 4.24, 26.19], [-2.04, 3.12, 44.68], [2.02, 6.18, 43.86], [-2.03, 3.12, 43.16], [2.02, 6.19, 41.26], [-2.03, 3.13, 40.49], [2.02, 6.18, 39.75], [-2.04, 3.13, 37.88], [2.02, 6.18, 37.12], [-2.03, 3.13, 36.37], [2.02, 6.18, 34.49], [-2.03, 3.13, 33.73], [2.02, 6.18, 32.98], [-2.04, 3.13, 31.1], [2.01, 6.18, 30.31], [-2.04, 3.17, 29.6], [1.98, 6.11, 27.53], [-2.06, 3.07, 26.75], [2.0, 6.16, 26.02]], "relaxed_positions_A": [[0.03, 8.92, 6.52], [-2.56, 6.23, 6.7], [1.22, 2.55, 7.47], [-1.23, 5.04, 7.63], [2.74, 3.48, 8.33], [0.1, 1.27, 8.58], [0.11, 3.8, 9.12], [-2.3, 5.95, 9.45], [-1.21, 7.63, 10.07], [-3.87, 5.06, 10.36], [2.21, 3.31, 10.95], [-0.18, 6.35, 11.37], [-0.18, 8.89, 11.69], [-2.89, 5.79, 12.16], [1.18, 2.55, 12.7], [-1.18, 5.09, 13.02], [2.89, 3.25, 13.56], [0.19, 1.27, 14.09], [0.19, 3.81, 14.27], [-2.17, 5.79, 14.8], [-1.18, 7.64, 15.33], [-3.88, 5.09, 15.66], [2.17, 3.25, 16.2], [-0.19, 6.36, 16.72], [-0.19, 8.9, 16.91], [-2.89, 5.79, 17.43], [1.18, 2.55, 17.97], [-1.18, 5.09, 18.3], [2.89, 3.25, 18.83], [0.17, 1.27, 19.33], [0.23, 3.8, 19.56], [-2.21, 5.79, 20.14], [-1.12, 7.62, 20.57], [-3.91, 5.07, 21.0], [2.38, 3.35, 21.62], [-0.16, 6.29, 21.9], [-0.19, 8.81, 22.18], [-3.0, 5.54, 22.97], [-0.09, 2.03, 23.75], [-1.2, 5.22, 23.5], [1.46, 3.19, 24.33], [4.3, 5.31, 24.46], [0.03, 3.84, 6.52], [2.51, 6.23, 6.7], [1.22, 7.64, 7.47], [3.83, 5.04, 7.63], [-2.32, 3.48, 8.33], [0.1, 6.35, 8.58], [0.11, 8.89, 9.12], [2.77, 5.95, 9.45], [-1.21, 2.54, 10.07], [1.19, 5.06, 10.36], [-2.86, 3.31, 10.95], [-0.18, 1.26, 11.37], [-0.18, 3.8, 11.69], [2.17, 5.79, 12.16], [1.18, 7.64, 12.7], [3.88, 5.09, 13.02], [-2.17, 3.25, 13.56], [0.19, 6.36, 14.09], [0.19, 8.9, 14.27], [2.89, 5.79, 14.8], [-1.18, 2.55, 15.33], [1.18, 5.09, 15.66], [-2.89, 3.25, 16.2], [-0.19, 1.27, 16.72], [-0.19, 3.81, 16.91], [2.17, 5.79, 17.43], [1.18, 7.64, 17.97], [3.88, 5.09, 18.3], [-2.17, 3.25, 18.83], [0.17, 6.35, 19.31], [0.22, 8.92, 19.54], [2.85, 5.79, 20.09], [-1.17, 2.55, 20.58], [1.21, 4.99, 20.98], [-2.94, 3.15, 21.45], [-0.17, 1.28, 21.89], [-0.34, 3.8, 22.21], [2.02, 5.64, 22.92], [1.29, 7.53, 23.19], [3.2, 3.95, 23.52], [-1.92, 2.99, 24.09], [-0.51, 7.2, 24.25], [4.04, 5.16, 44.65], [3.03, 3.12, 43.82], [4.04, 5.16, 43.13], [3.03, 3.13, 41.22], [4.05, 5.17, 40.46], [3.03, 3.13, 39.72], [4.04, 5.16, 37.84], [3.03, 3.13, 37.09], [4.04, 5.16, 36.33], [3.03, 3.13, 34.46], [4.04, 5.16, 33.7], [3.03, 3.13, 32.95], [4.04, 5.16, 31.07], [3.03, 3.15, 30.24], [4.06, 5.2, 29.57], [-1.79, 8.16, 27.81], [4.04, 5.11, 26.89], [2.97, 3.05, 26.35], [1.0, 4.14, 44.65], [-0.01, 2.11, 43.82], [1.01, 4.14, 43.13], [-0.0, 2.12, 41.22], [1.01, 4.15, 40.46], [-0.01, 2.11, 39.72], [1.0, 4.15, 37.84], [-0.01, 2.11, 37.09], [1.01, 4.15, 36.33], [-0.01, 2.11, 34.46], [1.01, 4.15, 33.7], [-0.01, 2.11, 32.95], [1.0, 4.15, 31.07], [-0.02, 2.13, 30.32], [0.97, 4.16, 29.57], [-0.0, 2.4, 27.71], [1.01, 4.13, 26.58], [-0.01, 1.94, 26.28], [-0.01, 7.19, 44.65], [-1.02, 5.16, 43.82], [-0.01, 7.19, 43.13], [-1.02, 5.17, 41.22], [-0.0, 7.2, 40.46], [-1.02, 5.16, 39.72], [-0.01, 7.2, 37.84], [-1.02, 5.16, 37.09], [-0.01, 7.2, 36.33], [-1.02, 5.16, 34.46], [-0.01, 7.2, 33.7], [-1.02, 5.16, 32.95], [-0.01, 7.2, 31.07], [-1.01, 5.16, 30.51], [-0.03, 7.15, 29.57], [-1.03, 5.27, 27.0], [0.03, 7.27, 26.66], [-0.97, 4.78, 25.6], [-3.05, 6.17, 44.65], [-4.06, 4.14, 43.82], [-3.04, 6.17, 43.13], [-4.06, 4.15, 41.22], [-3.04, 6.18, 40.46], [-4.06, 4.15, 39.72], [-3.05, 6.18, 37.84], [-4.06, 4.15, 37.09], [-3.04, 6.18, 36.33], [-4.06, 4.15, 34.46], [-3.05, 6.18, 33.7], [-4.06, 4.15, 32.95], [-3.05, 6.18, 31.07], [-4.07, 4.12, 30.3], [-3.02, 6.14, 29.59], [-3.98, 4.08, 27.68], [-3.11, 6.23, 27.29], [-3.98, 4.26, 26.19], [-2.04, 3.12, 44.65], [2.02, 6.17, 43.82], [-2.03, 3.12, 43.13], [2.02, 6.18, 41.22], [-2.03, 3.13, 40.46], [2.02, 6.18, 39.72], [-2.03, 3.13, 37.84], [2.02, 6.18, 37.09], [-2.03, 3.13, 36.33], [2.02, 6.18, 34.46], [-2.03, 3.13, 33.7], [2.02, 6.18, 32.95], [-2.03, 3.13, 31.07], [2.01, 6.18, 30.27], [-2.03, 3.17, 29.57], [1.97, 6.12, 27.52], [-2.06, 3.08, 26.73], [2.0, 6.15, 26.01]], "largest_force_eV_per_A": 0.037}, "notes_on_the_results": {"warnings": ["ZrO₂'s bare levels, and so the dipole, are those of its partly filled plane, and may be far from a real surface's. So may the line-up, where the crystals hardly bond.", "In the slab of CaO₂, the elements' potentials have shifted from the bulk's by amounts that differ by 0.31 eV, and their mean places its edges.", "The joined cell has rearranged, moving an atom of Zr in ZrO₂ by 1.5 Å, and another search could end elsewhere.", "The comparison with measurements had no search of the whole zone, and took every spin–orbit shift from r²SCAN, so it doesn't test how the edges of CaO₂ are found here."]}, "run_times": ["structure search with the learned potential PET-MAD and D3 (174 atoms): 460 s on 16 vCPUs (AMD EPYC).", "r²SCAN+rVV10 potentials and edges of a bulk crystal in our DFT code, 2 runs (3 to 12 atoms): 4 to 8 s each on 16 vCPUs (AMD EPYC, Intel Xeon).", "HSE06 band edges of a bulk crystal in our DFT code, 2 runs (3 to 12 atoms): 6 to 8 s each on 16 vCPUs (AMD EPYC).", "r²SCAN+rVV10 relaxation of a slab in our DFT code, 3 runs (84 to 174 atoms): 28 to 102 s each on 16 vCPUs (AMD EPYC).", "r²SCAN+rVV10 single point of a slab in our DFT code, 3 runs (84 to 174 atoms): 37 to 180 s each on 16 vCPUs (AMD EPYC).", "HSE06 band edges of ZrO₂, at listed points and over the zone, in our DFT code (12 atoms): 14 s on 16 vCPUs (AMD EPYC).", "HSE06 band edges of CaO₂, at listed points and over the zone, in our DFT code (3 atoms): 11 s on 16 vCPUs (AMD EPYC)."]}